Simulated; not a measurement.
{"series": "The wires of Al3Zr (D023) along [100]", "what_changes": "the diameter, and with it the cross-section's shape and any surplus element", "about": "These values are gathered from the members' own records, and the series may have further members that aren't given here. A pair of members is compared in the methods that have both. The methods disagree on it if two put it in opposite orders, each by more than any stated margin, and it's otherwise too close to tell if one is within that margin. Signs are counted likewise. A percentage is null where the mean size is within the margin. Agreement between methods doesn't show that they're right.", "quantities": [{"quantity": "the ballistic conductance per area along [100], in 1/(fΩ m²)", "methods_and_checks": [{"for": ["0.47 nm, of Al3Zr", "0.81 nm, of Al9Zr3", "0.94 nm, of Al12Zr4", "1.15 nm, of Al18Zr6"], "about": "Plane-wave DFT in VASP, for perfect, free-standing cuts through the crystal, relaxed in r²SCAN in their shortest repeat, and scaled to each other method's lattice. PBEsol+SOC has spin–orbit coupling. Sizes are nominal. The ballistic conductance counts the open channels at 300 K, and isn't a resistivity. It hasn't been checked against measurements."}, {"for": ["0.62 nm, of Al5Zr2"], "about": "Plane-wave DFT in VASP, for perfect, free-standing cuts through the crystal, relaxed in r²SCAN in their shortest repeat, and scaled to each other method's lattice. Sizes are nominal. The ballistic conductance counts the open channels at 300 K, and isn't a resistivity. It hasn't been checked against measurements."}], "members": [{"member": "0.47 nm, of Al3Zr", "note": "It has moments in r²SCAN, unlike the bulk in these runs. r²SCAN tends to overestimate a metal's moments, so they may be too large or spurious. The methods differ by over half on the largest moment, which is part of their spread. In RPBE the conductance changes by over half within 0.1 eV of the chemical potential, so a small error in the levels would move it much.", "r²SCAN": 0.508, "PBEsol": 1.34, "RPBE": 0.768, "PBEsol+SOC": 1.34}, {"member": "0.62 nm, of Al5Zr2", "note": "It has moments in r²SCAN, unlike the bulk in these runs. r²SCAN tends to overestimate a metal's moments, so they may be too large or spurious.", "r²SCAN": 0.926, "PBEsol": 1.04, "RPBE": 0.985}, {"member": "0.81 nm, of Al9Zr3", "note": "It has moments in r²SCAN, unlike the bulk in these runs. r²SCAN tends to overestimate a metal's moments, so they may be too large or spurious. The methods differ by over half on the largest moment, which is part of their spread. Its moments gain only 14 meV, on few k-points, and weren't checked on denser ones, which removed some such gains in other wires.", "r²SCAN": 0.533, "PBEsol": 0.72, "RPBE": 0.683, "PBEsol+SOC": 0.698}, {"member": "0.94 nm, of Al12Zr4", "note": "It has moments in r²SCAN, unlike the bulk in these runs. r²SCAN tends to overestimate a metal's moments, so they may be too large or spurious. Its moments gain only 15 meV, on few k-points, and weren't checked on denser ones, which removed some such gains in other wires. PBEsol's state has some spin, which PBEsol+SOC leaves out, so their difference needn't have the size, or even the sign, of spin–orbit coupling's own effect.", "r²SCAN": 0.479, "PBEsol": 0.687, "RPBE": 0.591, "PBEsol+SOC": 0.679}, {"member": "1.15 nm, of Al18Zr6", "note": "It has moments in r²SCAN, unlike the bulk in these runs. r²SCAN tends to overestimate a metal's moments, so they may be too large or spurious. The methods differ by over half on the largest moment, which is part of their spread. In r²SCAN two starts ended in different states of the spins, and this is the lowest that we found.", "r²SCAN": 0.211, "PBEsol": 0.319, "RPBE": 0.252, "PBEsol+SOC": 0.317}], "agreement": {"margin": 0.01, "all methods": {"on_each_member's_sign": {"agree": 5, "disagree": 0}, "on_each_pair's_order": {"agree": 8, "disagree": 2}}, "PBEsol against r²SCAN": {"on_each_member's_sign": {"agree": 5, "disagree": 0}, "on_each_pair's_order": {"agree": 8, "disagree": 2}, "mean_difference": 0.29, "mean_absolute_difference_as_percent_of_the_mean_size": 54.5, "mean_absolute_difference_in_changes_between_members_as_percent_of_their_mean_size": 103.9}, "RPBE against r²SCAN": {"on_each_member's_sign": {"agree": 5, "disagree": 0}, "on_each_pair's_order": {"agree": 9, "disagree": 1}, "mean_difference": 0.124, "mean_absolute_difference_as_percent_of_the_mean_size": 23.4, "mean_absolute_difference_in_changes_between_members_as_percent_of_their_mean_size": 35.6}, "PBEsol+SOC against r²SCAN": {"on_each_member's_sign": {"agree": 4, "disagree": 0}, "on_each_pair's_order": {"agree": 5, "disagree": 1}, "mean_difference": 0.326, "mean_absolute_difference_as_percent_of_the_mean_size": 75.3, "mean_absolute_difference_in_changes_between_members_as_percent_of_their_mean_size": 222.4}}}, {"quantity": "the excess energy over the bulk and any surplus element, for the nominal surface, in J/m²", "methods_and_checks": [{"for": ["0.47 nm, of Al3Zr", "0.81 nm, of Al9Zr3", "0.94 nm, of Al12Zr4", "1.15 nm, of Al18Zr6"], "about": "Plane-wave DFT in VASP, for perfect, free-standing cuts through the crystal, relaxed in r²SCAN in their shortest repeat, and scaled to each other method's lattice. PBEsol+SOC has spin–orbit coupling. Sizes are nominal. The ballistic conductance counts the open channels at 300 K, and isn't a resistivity. It hasn't been checked against measurements."}, {"for": ["0.62 nm, of Al5Zr2"], "about": "Plane-wave DFT in VASP, for perfect, free-standing cuts through the crystal, relaxed in r²SCAN in their shortest repeat, and scaled to each other method's lattice. Sizes are nominal. The ballistic conductance counts the open channels at 300 K, and isn't a resistivity. It hasn't been checked against measurements."}], "members": [{"member": "0.47 nm, of Al3Zr", "note": "It has moments in r²SCAN, unlike the bulk in these runs. r²SCAN tends to overestimate a metal's moments, so they may be too large or spurious. The methods differ by over half on the largest moment, which is part of their spread. In RPBE the conductance changes by over half within 0.1 eV of the chemical potential, so a small error in the levels would move it much.", "r²SCAN": 2.05, "PBEsol": 2.12, "RPBE": 1.78}, {"member": "0.62 nm, of Al5Zr2", "note": "It has moments in r²SCAN, unlike the bulk in these runs. r²SCAN tends to overestimate a metal's moments, so they may be too large or spurious.", "r²SCAN": 2.05, "PBEsol": 2.14, "RPBE": 1.78}, {"member": "0.81 nm, of Al9Zr3", "note": "It has moments in r²SCAN, unlike the bulk in these runs. r²SCAN tends to overestimate a metal's moments, so they may be too large or spurious. The methods differ by over half on the largest moment, which is part of their spread. Its moments gain only 14 meV, on few k-points, and weren't checked on denser ones, which removed some such gains in other wires.", "r²SCAN": 2.02, "PBEsol": 2.07, "RPBE": 1.73}, {"member": "0.94 nm, of Al12Zr4", "note": "It has moments in r²SCAN, unlike the bulk in these runs. r²SCAN tends to overestimate a metal's moments, so they may be too large or spurious. Its moments gain only 15 meV, on few k-points, and weren't checked on denser ones, which removed some such gains in other wires. PBEsol's state has some spin, which PBEsol+SOC leaves out, so their difference needn't have the size, or even the sign, of spin–orbit coupling's own effect.", "r²SCAN": 2.0, "PBEsol": 2.05, "RPBE": 1.72}, {"member": "1.15 nm, of Al18Zr6", "note": "It has moments in r²SCAN, unlike the bulk in these runs. r²SCAN tends to overestimate a metal's moments, so they may be too large or spurious. The methods differ by over half on the largest moment, which is part of their spread. In r²SCAN two starts ended in different states of the spins, and this is the lowest that we found.", "r²SCAN": 1.98, "PBEsol": 2.04, "RPBE": 1.71}], "agreement": {"margin": 0.03, "all methods": {"on_each_member's_sign": {"agree": 5, "disagree": 0}, "on_each_pair's_order": {"agree": 4, "disagree": 0, "too_close_to_tell": 6}}, "PBEsol against r²SCAN": {"on_each_member's_sign": {"agree": 5, "disagree": 0}, "on_each_pair's_order": {"agree": 4, "disagree": 0, "too_close_to_tell": 6}, "mean_difference": 0.064, "mean_absolute_difference_as_percent_of_the_mean_size": 3.2, "mean_absolute_difference_in_changes_between_members_as_percent_of_their_mean_size": 52.6}, "RPBE against r²SCAN": {"on_each_member's_sign": {"agree": 5, "disagree": 0}, "on_each_pair's_order": {"agree": 4, "disagree": 0, "too_close_to_tell": 6}, "mean_difference": -0.276, "mean_absolute_difference_as_percent_of_the_mean_size": 13.7, "mean_absolute_difference_in_changes_between_members_as_percent_of_their_mean_size": 26.3}}}]}